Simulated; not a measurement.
{"formula": "SrGe2S5", "space_group": "Fd-3m", "property": "lattice thermal conductivity", "of": {"temperature_K": 300}, "method": {"name": "harmonic phonons by finite displacements in r²SCAN+rVV10", "program": "Our DFT code for the forces and phonopy 4.13 for the interpolation, with our own scripts for the force constants and sums", "known_error": "In our tests of r²SCAN, 11 of 136 crystals with a measured structure had an imaginary mode, and in 7 crystals whose lowest mode was at 20i to 73i cm⁻¹, VASP's lay within 9 cm⁻¹ of it."}, "notes": ["The remaining notes are on the crystal's structure and ground state.", "The gap in r²SCAN+rVV10 is typically 20 to 30% too narrow, by our tests."], "caution": "Some of these results are doubtful; see the notes after them.", "structure": {"origin_choice": 2, "cell": {"a": 14.666}, "sites": [["Sr", "16c", 0, 0, 0], ["Ge", "32e", 0.2903, 0.2903, 0.2903], ["S", "32e", 0.2059, 0.2059, 0.2059], ["S", "48f", 0.4472, 0.125, 0.125]], "relaxed_in": "r²SCAN+rVV10", "starting_structure": "a guess, made by putting other elements into another crystal's structure, and relaxing or resizing it with learned potentials"}, "values": {"conductivity_W_per_m_K": null}, "ground_state": {"method": "r²SCAN+rVV10", "program": "our DFT code", "energy_above_hull_meV_per_atom": 3, "magnetic_order": "none"}, "notes_on_the_results": {"notes": ["No conductivity was calculated, since the Boltzmann equation needs every phonon to be real.", "There are imaginary modes at 1 of the 2 wavevectors that were calculated. The lowest calculated mode is 25i cm⁻¹ at Γ. It has 55% of its kinetic energy on Sr, 29% on S and 16% on Ge. Sr moves furthest. So the crystal would distort at 0 K, unless zero-point motion prevents it. Heat can make such a structure stable, which harmonic phonons can't show."]}, "run_times": {"this_property": ["Our DFT code, r²SCAN+rVV10 single point (32 atoms, 32 k-points): 25 s on 4 vCPUs (AMD EPYC).", "Our DFT code, r²SCAN+rVV10 single point, 16 runs: from 19 s (32 atoms, 32 k-points) to 48 s (64 atoms, 16 k-points) on 16 vCPUs (AMD EPYC), summing to 8.5 min.", "Our DFT code, r²SCAN DFPT permittivity and Born charges with their ground state (32 atoms, 3×3×3 k-mesh, further k-points of its own for the field's response): 32 s on 16 vCPUs (AMD EPYC).", "phonopy, phonon spectrum and thermal properties from given force constants (32 atoms): 4 s on 4 vCPUs (AMD EPYC).", "phonopy, phonon density of states from given force constants (32 atoms): 2 s on 4 vCPUs (AMD EPYC).", "Together these used 2.4 vCPU-hours."]}}